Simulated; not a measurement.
{"formula": "AgBS2", "space_group": "R3c", "property": "surface energy and band edges", "of": {"face": "(1 2 -3 2)", "terminations": ["S (out of AgBS4), with S at 0.48 Å, AgBS (out of AgBS2) at 1.12 Å and AgB at 1.39 Å beneath it as cut", "S (out of AgBS2), with S at 0.72 Å, AgBS3 (out of AgBS4) at 0.93 Å and AgB2 at 1.36 Å beneath it as cut"]}, "method": {"name": "r²SCAN on a slab", "program": "dft"}, "notes": ["The cut isn't flat, but goes round some atoms.", "The cut breaks 5.8 Ag–S (2.51 to 2.55 Å) bonds per nm², besides 3.5 Ag–S (3.17 to 3.30 Å) contacts, for the two new faces together.", "The slab's two sides differ, so its energy and stress are their means, and any pair of numbers is in the order of the terminations.", "The slab is bare and stoichiometric. A learned potential (PET-OMat) chose its cut.", "The remaining notes are on the crystal's structure and ground state.", "r²SCAN puts Cu's and Ag's filled d levels too high, so such a compound's gap is typically 0.6 to 1.1 eV too narrow, and can close."], "caution": "Some of these results are doubtful; see the notes after them.", "values": {"mean_surface_energy_J_per_m2": null, "ionisation_energy_eV": null, "electron_affinity_eV": null}, "structure": {"cell": {"a": 15.517, "c": 7.322}, "sites": [["Ag", "18b", 0.0131, 0.4686, 0], ["B", "18b", 0.021, 0.1208, 0.6265], ["S", "18b", 0.0429, 0.2461, 0.6417], ["S", "18b", 0.131, 0.0229, 0.1217]], "relaxed_in": "r²SCAN", "starting_structure": "a guess, made by putting other elements into another crystal's structure, and relaxing or resizing it with learned potentials", "slab": {"atoms": 144, "thickness_A": 17.8, "surface_cell": {"a": 10.2, "b": 17.16, "gamma": 101.8}}}, "ground_state": {"method": "r²SCAN", "program": "dft", "energy_above_hull_meV_per_atom": 0, "magnetic_order": "none"}, "notes_on_the_results": {"notes": ["As cut, the slab has an electric field inside, from a polar cut or from charge that passes between its sides, and it wasn't relaxed. Another termination of this face needn't have one. Such a field tilts a slab's levels, and makes its energy depend on its thickness. So its figures are unreliable, and none is given as a value.", "The remaining notes are on the crystal's structure and ground state.", "Only estimates put some other structures of this formula higher, so one may still be lower. They rest partly on stored DFT results in the DFT code's r²SCAN+rVV10, shifted by a fit to the scale of the DFT code's r²SCAN, and partly on a structure that a learned potential relaxed, and DFT didn't."], "on_the_method": {"known_error": "None applies, since it gives no value."}}, "run_times": {"this_property": ["The learned potential PET-OMat, first guess at the structure, which DFT may not use (24 atoms): 12 s on 4 vCPUs (Intel Xeon).", "The learned potential PET-OMat, screening and relaxations of candidate slabs, 5 runs (at most 128 atoms): from 1.8 min (1 face) to 5.5 min (13 faces) on 16 vCPUs (AMD EPYC), summing to 15 min.", "r²SCAN single point, 13 runs: from 13 s (24 atoms, 42 k-points) to 5.0 min (120 atoms, 24 k-points, cell with vacuum) on 16 vCPUs (AMD EPYC), summing to 18 min.", "r²SCAN single point, 4 runs: from 19 s (24 atoms, 40 k-points) to 33 s (24 atoms, 36 k-points) on 4 vCPUs (AMD EPYC), summing to 1.8 min.", "r²SCAN relaxation in a fixed cell, 2 runs (6 k-points, cell with vacuum): 39 s (48 atoms, 8 steps) and 47 s (72 atoms, 6 steps) on 16 vCPUs (AMD EPYC).", "r²SCAN single point with band energies (72 atoms, 9 k-points, bands at 17 k-points, cell with vacuum): 79 s on 16 vCPUs (AMD EPYC).", "r²SCAN single point with band energies, 2 runs (24 atoms, bands at 1 k-point): 14 s (3×3×3 k-mesh) and 16 s (28 k-points) on 4 vCPUs (AMD EPYC).", "HSE06 single point with band energies (24 atoms, 28 k-points, bands at 2 k-points): 63 s on 16 vCPUs (AMD EPYC).", "HSE06 single point (48 atoms, 4 k-points, cell with vacuum): 63 s on 16 vCPUs (AMD EPYC).", "Together these used 10 vCPU-hours.", "These runs were for 6 cuts of its faces together."]}}